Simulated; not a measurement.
{"series": "Adsorption of HBr on monoclinic ZrO₂(-111), beyond DFT", "what_changes": "how the surface is ended", "about": "These values are gathered from the members' own records, and the series may have further members that aren't given here. A pair of members is compared in the methods that have both. The methods disagree on it if two put it in opposite orders, each by more than any stated margin, and it's otherwise too close to tell if one is within that margin. Signs are counted likewise. A percentage is null where the mean size is within the margin. Agreement between methods doesn't show that they're right.", "quantities": [{"quantity": "adsorption energy, in eV", "methods_and_checks": ["Plane-wave PAW DFT, with one adsorbate in a periodic slab's cell. A learned potential proposed the poses, r²SCAN+rVV10 relaxed the best, and the other functionals took its lowest structure, which they relaxed again on metals and left as it was elsewhere, so another form may be lower in them. Each value is for the lowest structure found in which the adsorbate stays whole, counted from the clean slab and the free adsorbate, and is negative for binding. A member that reacted in every start, or in effect in its lowest structure, is missing. Reactions weren't searched for and no barrier was calculated, so a member with no remark on a lower product may be only metastable too. Members can also differ in their cell, as each one's coverage shows, and unlike surfaces in their slab's thickness and in how fully they're ended. The methods beyond DFT are single points on r²SCAN+rVV10's structures. The RPA takes the whole slab and PBEsol's orbitals, and rSE adds renormalised single excitations. A CCSD(T)-corrected value is RPA+rSE's on the slab, or failing that r²SCAN+rVV10's, plus CCSD(T)'s difference from it on a capped cluster."], "members": [{"member": "bare monoclinic ZrO₂(-111)", "note": "0.8 per nm²; Br bonded to the surface's Zr at 3.09 Å; the search also met a lower product of a reaction, at -2.24 eV in r²SCAN+rVV10; in r²SCAN+rVV10 its class is unchecked against measurements; in RPA+rSE its class is unchecked against measurements", "RPA+rSE": -0.49, "RPA": -0.38, "r²SCAN+rVV10": -0.47, "rev-vdW-DF2": -0.39, "RPBE-D3": -0.33, "HSE06-D3": -0.51, "ωB97M-V": -0.48}, {"member": "hydroxylated monoclinic ZrO₂(-111), with 4.5 bridging OH per nm²", "note": "0.8 per nm²; Br bonded to the surface's Zr at 3.11 Å; the search also met a lower product of a reaction, at -1.92 eV in r²SCAN+rVV10; in r²SCAN+rVV10 its class is unchecked against measurements; in RPA+rSE its class is unchecked against measurements", "RPA+rSE": -0.44, "RPA": -0.34, "r²SCAN+rVV10": -0.44, "rev-vdW-DF2": -0.36, "RPBE-D3": -0.31, "HSE06-D3": -0.49, "ωB97M-V": -0.46}], "agreement": {"margin": 0.05, "all methods": {"on_each_member's_sign": {"agree": 2, "disagree": 0}, "on_each_pair's_order": {"agree": 0, "disagree": 0, "too_close_to_tell": 1}}, "RPA against RPA+rSE": {"on_each_member's_sign": {"agree": 2, "disagree": 0}, "on_each_pair's_order": {"agree": 0, "disagree": 0, "too_close_to_tell": 1}, "mean_difference": 0.105, "mean_absolute_difference_as_percent_of_the_mean_size": 22.6, "mean_absolute_difference_in_changes_between_members_as_percent_of_their_mean_size": null}, "r²SCAN+rVV10 against RPA+rSE": {"on_each_member's_sign": {"agree": 2, "disagree": 0}, "on_each_pair's_order": {"agree": 0, "disagree": 0, "too_close_to_tell": 1}, "mean_difference": 0.01, "mean_absolute_difference_as_percent_of_the_mean_size": 2.2, "mean_absolute_difference_in_changes_between_members_as_percent_of_their_mean_size": null}, "rev-vdW-DF2 against RPA+rSE": {"on_each_member's_sign": {"agree": 2, "disagree": 0}, "on_each_pair's_order": {"agree": 0, "disagree": 0, "too_close_to_tell": 1}, "mean_difference": 0.09, "mean_absolute_difference_as_percent_of_the_mean_size": 19.4, "mean_absolute_difference_in_changes_between_members_as_percent_of_their_mean_size": null}, "RPBE-D3 against RPA+rSE": {"on_each_member's_sign": {"agree": 2, "disagree": 0}, "on_each_pair's_order": {"agree": 0, "disagree": 0, "too_close_to_tell": 1}, "mean_difference": 0.145, "mean_absolute_difference_as_percent_of_the_mean_size": 31.2, "mean_absolute_difference_in_changes_between_members_as_percent_of_their_mean_size": null}, "HSE06-D3 against RPA+rSE": {"on_each_member's_sign": {"agree": 2, "disagree": 0}, "on_each_pair's_order": {"agree": 0, "disagree": 0, "too_close_to_tell": 1}, "mean_difference": -0.035, "mean_absolute_difference_as_percent_of_the_mean_size": 7.5, "mean_absolute_difference_in_changes_between_members_as_percent_of_their_mean_size": null}, "ωB97M-V against RPA+rSE": {"on_each_member's_sign": {"agree": 2, "disagree": 0}, "on_each_pair's_order": {"agree": 0, "disagree": 0, "too_close_to_tell": 1}, "mean_difference": -0.005, "mean_absolute_difference_as_percent_of_the_mean_size": 3.2, "mean_absolute_difference_in_changes_between_members_as_percent_of_their_mean_size": null}}}]}